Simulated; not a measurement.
{"material": "P6₃/mmc Pr(0001) on Fddd Sc₂S₃(001)", "family": "metals on semiconductors and insulators", "design": {"substrate": "Sc2S3", "film": "Pr", "fit": 1}, "method": "One abrupt interface between two stoichiometric slabs in vacuum, at 0 K, with the film strained to the substrate. Indices are on the axes of each space group's standard setting. Each crystal was relaxed beforehand in r²SCAN+rVV10 in VASP. The learned potential PET-MAD ranked its faces and endings, and with D3 chose the arrangement, and but for magnetic metals and some other magnets set the film's thinning and inner displacements and each slab's far face, which DFT holds as they are. r²SCAN+rVV10 in our DFT code (PAW, 480 eV, dipole correction) relaxed up to 6 Å on each side of the interface, and the same atoms of each slab alone, for up to three pairs of endings. The values are those of the pair with the highest work of separation less the cost of its two cuts, which is the potential's less what the bare slabs gain in DFT. Band edges are those of the unstrained bulk crystals in HSE06, plus any spin–orbit shift from r²SCAN in VASP, lined up by the atoms' potentials in each slab's middle, and followed to the interface along any field there.", "check_against_measurements": {"summary": "The barriers were compared with published measurements on 249 pairs, whatever face was measured and with a pair's two barriers related by its measured gap, and were 0.45 eV off for electrons and 0.53 for holes (root mean square), with the largest misses on wide gaps. Their differences between two substrates under one metal beat predicting none, though for electrons only narrowly without the gaps of over 5 eV, but those between two metals on one substrate didn't: they were 0.44 eV off against 0.38, though 70% of those measured at 0.2 eV or more had the right sign. The works were compared with those of 62 pairs, mostly from liquid drops on ceramics or glass and then raised by 28% (the median by which the solid metals' calculated surface energies exceed their liquids' measured surface tensions), and were 0.76 J/m² too high on average, most of all on nitrides, SiC and diamond, and their differences were worse than predicting none (1.04 against 0.54 J/m²). The dipole is unchecked. Where two metals' barriers were calculated to differ by 0.65 eV or more, the measured difference was typically a third of that, so a ranking of metals is the calculation's, and may not hold in real contacts. The 25 electron barriers that were calculated at 0.6 eV or less, with 1.5 eV or more for holes, were 0.5 eV too low on average. About a fifth of the library was added after this comparison: most of its magnets, ordered alloys and semimetals, every crystal of over 24 atoms, and those with Pr, Nd or a noble gas. Eleven electron barriers with those metals, seven of them Cr's, were then 0.77 eV off, or 0.43 without Cr on BN, which was 2.2 eV too low. Three more were stopped unfinished.", "properties": {"electron barrier": {"bar": "missed, with an error in a change of substrate of 0.63 eV, against a bar of 0.40 and 1.31 for predicting no change", "least_change_taken_as_resolved": "0.65 eV"}, "hole barrier": {"bar": "missed, with an error in a change of substrate of 0.80 eV, against a bar of 0.40 and 1.71 for predicting no change", "least_change_taken_as_resolved": "0.8 eV"}}, "failed": {"a barrier's change between two metals on one substrate": "an error of 0.44 eV, against a bar of 0.40 and 0.38 for predicting no change", "work of separation": "an error in a change of 1.04 J/m², against a bar of 0.45 and 0.54 for predicting no change"}}, "known_limit": "Against measurements of liquid metals on crystals with a gap, this method's works of separation did worse than predicting no change. They are those of ideal, clean faces, and can be many times the measured ones, above all on diamond, SiC and nitrides. Our DFT code often warns that a k-mesh, which is shifted off Γ, lacks the crystal's symmetry. For 107 bulk crystals with that warning, the HSE06 gaps were within 0.1 eV of VASP's. Its effect on the slabs is untested.", "warnings": ["The 4f electrons of Pr are held in the core, as for a trivalent atom, by pslibrary's PAW files with an added f projector that was set by agreement with VASP.", "Nothing tests how far the two crystals would react in time, or whether this interface could be grown. Other faces, endings or oxygen contents can give very different values."], "caution": "Some of these results are doubtful; see the notes after them.", "substrate": {"formula": "Sc2S3", "space_group": "Fddd", "lattice_lengths_A": [7.385, 10.382, 22.053], "face": "(001)", "cells_in_the_ending": 1, "outer_planes_before_relaxing": "ScS₂, Sc₂S₂ at 1.8 Å", "on_the_relaxed_bare_face": "each element's outermost atom lies at a depth of 0.0 Å for S and 0.3 Å for Sc", "hse06_gap_eV": 1.93, "r2scan_rvv10_gap_without_spin_orbit_coupling_eV": 1.31, "spin_orbit_coupling_included": false, "bare_ionisation_energy_eV": 6.01, "bare_electron_affinity_eV": 4.08}, "film": {"formula": "Pr", "space_group": "P6_3/mmc", "lattice_lengths_A": [3.727, 3.727, 11.948], "face": "(0001)", "cells_in_the_ending": 1, "outer_planes_before_relaxing": "Pr, Pr at 3.0 Å", "note": "The lattice lengths are the unstrained crystal's, and the bare levels the strained film's.", "bare_work_function_eV": 3.41}, "fit": "10 cells of Pr(0001) on 3 of Sc₂S₃(001), with [1-100] along [110], in 115.0 Å² and 160 atoms; the film is strained by −1.3% and −3.2% in the plane and +3.1% along its normal", "values": {"electron_barrier_eV": 0.21, "hole_barrier_eV": 1.72, "work_of_separation_J_per_m2": 2.08, "shortest_distance_across_A": 2.73, "interface_dipole_eV": -0.88}, "standard_errors": {"electron_barrier_eV": 0.2, "hole_barrier_eV": 0.2, "interface_dipole_eV": 0.2}, "definitions": {"electron_barrier_eV": "The substrate's conduction edge less the Fermi level.", "hole_barrier_eV": "The Fermi level less the substrate's valence edge.", "work_of_separation_J_per_m2": "The energy to part the interface into two relaxed slabs, with the film still strained.", "shortest_distance_across_A": "The shortest distance between an atom of the substrate and one of the film.", "interface_dipole_eV": "How far joining raises the film's levels against the substrate's, from where a common vacuum level puts them.", "standard_errors": "Rough allowances for tied endings, a field in a slab, charge in r²SCAN's bands or a semimetal's gap on the k-mesh. They aren't statistical, and leave out the method's own error."}, "search": ["the learned potential PET-MAD, with D3's dispersion, relaxed 32 placings, and has a work of separation of 2.14 J/m² for this one", "Sc₂S₃ ends, before relaxing and in one cell of its face, in ScS₂, Sc₂S₂ at 1.8 Å", "Pr ends, before relaxing and in one cell of its face, in Pr, Pr at 3.0 Å", "the potential has no spin, and was given La in place of Pr"], "other_endings": [], "bonding": "shortest distance across 2.73 Å (Pr–S, the film's atom first); contacts within 1.17 times their covalent radii and 0.7 Å of both atoms' shortest: Pr–S 20.9 per nm² at 2.73–2.99 Å, Pr–Sc 3.5 per nm² at 3.43–4.27 Å", "structure": {"cell_A": [[6.371, 0.0, 0.0], [-0.102, 18.054, 0.0], [0.0, 0.0, 44.8]], "symbols": "Sc S S Sc S S Sc S S Sc Sc S S Sc S S Sc S S Sc Sc S S Sc S S Sc S S Sc Sc S S Sc S S Sc S S Sc Sc S S Sc S S Sc S S Sc Sc S S Sc S S Sc S S Sc Sc S S Sc S S Sc S S Sc Sc S S Sc S S Sc S S Sc Sc S S Sc S S Sc S S Sc Sc S S Sc S S Sc S S Sc Sc S S Sc S S Sc S S Sc Sc S S Sc S S Sc S S Sc Pr Pr Pr Pr Pr Pr Pr Pr Pr Pr Pr Pr Pr Pr Pr Pr Pr Pr Pr Pr Pr Pr Pr Pr Pr Pr Pr Pr Pr Pr Pr Pr Pr Pr Pr Pr Pr Pr Pr Pr", "substrate_atoms": 120, "positions_from_the_learned_potential_A": [[4.23, 3.01, 7.12], [6.2, 4.43, 6.86], [2.26, 1.59, 6.86], [1.04, 3.01, 8.6], [5.28, 1.5, 8.72], [3.17, 4.52, 8.73], [5.27, 6.02, 8.63], [2.13, 1.57, 10.46], [6.33, 4.45, 10.46], [4.23, 3.01, 10.58], [1.04, 3.01, 12.34], [3.16, 4.45, 12.4], [5.3, 1.57, 12.4], [6.37, 0.0, 14.13], [0.01, 4.47, 14.18], [2.08, 1.55, 14.18], [4.23, 3.01, 14.24], [5.36, 1.48, 15.97], [3.1, 4.54, 15.97], [1.04, 3.01, 16.03], [6.37, 0.0, 17.85], [2.05, 1.53, 17.91], [0.04, 4.49, 17.91], [3.19, 0.0, 19.64], [3.13, 4.56, 19.7], [5.33, 1.46, 19.7], [1.04, 3.01, 19.75], [-0.03, 4.58, 21.48], [2.12, 1.44, 21.48], [-0.0, 0.0, 21.54], [3.18, 0.01, 23.28], [5.29, 1.46, 23.44], [3.17, 4.56, 23.43], [4.23, 3.01, 25.15], [2.14, 1.48, 25.21], [6.32, 4.53, 25.19], [2.1, 6.02, 25.21], [3.26, 4.58, 27.05], [5.19, 1.42, 27.05], [5.29, 5.98, 27.04], [6.32, 9.03, 7.12], [1.92, 10.45, 6.86], [4.35, 7.61, 6.86], [3.13, 9.03, 8.6], [1.0, 7.52, 8.72], [5.26, 10.53, 8.73], [0.99, 12.04, 8.63], [4.22, 7.59, 10.46], [2.05, 10.47, 10.46], [6.32, 9.03, 10.58], [3.13, 9.03, 12.34], [5.25, 10.47, 12.4], [1.02, 7.59, 12.4], [2.09, 6.02, 14.13], [2.1, 10.48, 14.18], [4.17, 7.57, 14.18], [-0.05, 9.03, 14.24], [1.08, 7.5, 15.97], [5.19, 10.55, 15.97], [3.13, 9.03, 16.03], [2.09, 6.02, 17.85], [4.14, 7.54, 17.91], [2.13, 10.51, 17.91], [5.27, 6.02, 19.64], [5.22, 10.58, 19.7], [1.05, 7.48, 19.7], [3.13, 9.03, 19.75], [2.06, 10.6, 21.48], [4.2, 7.46, 21.48], [2.09, 6.02, 21.54], [5.27, 6.01, 23.28], [1.01, 7.46, 23.43], [5.27, 10.57, 23.41], [6.32, 9.02, 25.12], [4.24, 7.48, 25.21], [2.05, 10.53, 25.13], [4.2, 12.03, 25.19], [5.39, 10.56, 27.01], [0.91, 7.44, 27.06], [1.01, 12.03, 26.92], [2.04, 15.05, 7.12], [4.01, 16.47, 6.86], [0.07, 13.63, 6.86], [5.22, 15.05, 8.6], [3.09, 13.54, 8.72], [0.98, 16.55, 8.73], [3.18, 0.0, 8.63], [-0.06, 13.61, 10.46], [4.14, 16.48, 10.46], [2.04, 15.05, 10.58], [5.22, 15.05, 12.34], [0.97, 16.48, 12.4], [3.11, 13.61, 12.4], [4.18, 12.04, 14.13], [4.19, 16.5, 14.18], [6.26, 13.59, 14.18], [2.04, 15.05, 14.24], [3.17, 13.52, 15.97], [0.91, 16.57, 15.97], [5.22, 15.05, 16.03], [4.18, 12.04, 17.85], [6.23, 13.56, 17.91], [4.22, 16.53, 17.91], [0.99, 12.04, 19.64], [0.94, 16.6, 19.7], [3.14, 13.49, 19.7], [5.22, 15.05, 19.75], [4.15, 16.62, 21.48], [6.29, 13.47, 21.48], [4.18, 12.04, 21.54], [1.0, 12.04, 23.26], [3.1, 13.49, 23.41], [0.98, 16.61, 23.43], [2.04, 15.04, 25.13], [-0.05, 13.53, 25.15], [4.12, 16.59, 25.19], [0.01, 0.0, 25.2], [1.08, 16.61, 27.06], [3.0, 13.48, 26.99], [3.06, 18.05, 27.04], [0.43, 6.81, 37.94], [4.67, 6.81, 35.08], [0.2, 7.65, 32.33], [2.48, 6.3, 29.32], [0.41, 10.42, 37.94], [4.65, 10.42, 35.08], [5.77, 11.46, 32.31], [3.1, 9.08, 27.41], [3.61, 8.62, 37.94], [1.47, 8.62, 35.08], [3.19, 9.14, 31.82], [5.9, 8.76, 29.31], [0.39, 14.03, 37.94], [4.63, 14.03, 35.08], [5.55, 15.32, 31.61], [4.54, 12.32, 29.21], [3.59, 12.23, 37.94], [1.45, 12.23, 35.08], [2.66, 13.69, 32.33], [1.73, 11.14, 30.26], [0.37, 17.64, 37.94], [4.61, 17.64, 35.08], [5.51, 1.12, 32.35], [1.79, 14.84, 29.3], [3.57, 15.84, 37.94], [1.43, 15.84, 35.08], [2.78, 17.47, 31.43], [5.22, 15.05, 27.37], [0.45, 3.2, 37.94], [4.69, 3.2, 35.08], [6.15, 4.59, 30.72], [3.89, 2.74, 29.3], [3.65, 1.4, 37.94], [1.52, 1.4, 35.08], [2.08, 2.8, 31.75], [0.27, 0.22, 29.34], [3.63, 5.01, 37.94], [1.49, 5.01, 35.08], [3.42, 5.56, 32.43], [1.02, 3.03, 27.45]], "relaxed_positions_A": [[4.23, 3.01, 7.12], [6.2, 4.43, 6.86], [2.26, 1.59, 6.86], [1.04, 3.01, 8.6], [5.28, 1.5, 8.72], [3.17, 4.52, 8.73], [5.27, 6.02, 8.63], [2.13, 1.57, 10.46], [6.33, 4.45, 10.46], [4.23, 3.01, 10.58], [1.04, 3.01, 12.34], [3.16, 4.45, 12.4], [5.3, 1.57, 12.4], [6.37, 0.0, 14.13], [0.01, 4.47, 14.18], [2.08, 1.55, 14.18], [4.23, 3.01, 14.24], [5.36, 1.48, 15.97], [3.1, 4.54, 15.97], [1.04, 3.01, 16.03], [6.37, 0.0, 17.85], [2.05, 1.53, 17.91], [0.04, 4.49, 17.91], [3.19, 0.0, 19.64], [3.13, 4.56, 19.7], [5.33, 1.46, 19.7], [1.04, 3.01, 19.75], [-0.03, 4.58, 21.48], [2.12, 1.44, 21.48], [0.0, 0.0, 21.54], [3.19, 0.01, 23.3], [5.3, 1.46, 23.43], [3.17, 4.55, 23.43], [4.22, 3.0, 25.17], [2.13, 1.5, 25.18], [6.32, 4.52, 25.18], [2.11, 6.0, 25.22], [3.29, 4.54, 27.09], [5.21, 1.39, 27.09], [5.28, 5.99, 27.01], [6.32, 9.03, 7.12], [1.92, 10.45, 6.86], [4.35, 7.61, 6.86], [3.13, 9.03, 8.6], [1.0, 7.52, 8.72], [5.26, 10.53, 8.73], [0.99, 12.04, 8.63], [4.22, 7.59, 10.46], [2.05, 10.47, 10.46], [6.32, 9.03, 10.58], [3.13, 9.03, 12.34], [5.25, 10.47, 12.4], [1.02, 7.59, 12.4], [2.09, 6.02, 14.13], [2.1, 10.48, 14.18], [4.17, 7.57, 14.18], [-0.05, 9.03, 14.24], [1.08, 7.5, 15.97], [5.19, 10.55, 15.97], [3.13, 9.03, 16.03], [2.09, 6.02, 17.85], [4.14, 7.54, 17.91], [2.13, 10.51, 17.91], [5.27, 6.02, 19.64], [5.22, 10.58, 19.7], [1.05, 7.48, 19.7], [3.13, 9.03, 19.75], [2.06, 10.6, 21.48], [4.2, 7.46, 21.48], [2.09, 6.02, 21.54], [5.27, 6.0, 23.3], [1.02, 7.45, 23.42], [5.27, 10.56, 23.39], [6.31, 9.0, 25.13], [4.23, 7.48, 25.17], [2.05, 10.54, 25.08], [4.2, 12.04, 25.17], [5.39, 10.56, 27.02], [0.92, 7.42, 27.07], [1.0, 12.04, 26.86], [2.04, 15.05, 7.12], [4.01, 16.47, 6.86], [0.07, 13.63, 6.86], [5.22, 15.05, 8.6], [3.09, 13.54, 8.72], [0.98, 16.55, 8.73], [3.18, 0.0, 8.63], [-0.06, 13.61, 10.46], [4.14, 16.48, 10.46], [2.04, 15.05, 10.58], [5.22, 15.05, 12.34], [0.97, 16.48, 12.4], [3.11, 13.61, 12.4], [4.18, 12.04, 14.13], [4.19, 16.5, 14.18], [6.26, 13.59, 14.18], [2.04, 15.05, 14.24], [3.17, 13.52, 15.97], [0.91, 16.57, 15.97], [5.22, 15.05, 16.03], [4.18, 12.04, 17.85], [6.23, 13.56, 17.91], [4.22, 16.53, 17.91], [0.99, 12.04, 19.64], [0.94, 16.6, 19.7], [3.14, 13.49, 19.7], [5.22, 15.05, 19.75], [4.15, 16.62, 21.48], [6.29, 13.47, 21.48], [4.18, 12.04, 21.54], [0.99, 12.04, 23.27], [3.11, 13.5, 23.39], [0.98, 16.61, 23.42], [2.04, 15.04, 25.14], [-0.06, 13.55, 25.12], [4.12, 16.59, 25.17], [0.01, -0.0, 25.22], [1.1, 16.58, 27.07], [3.03, 13.45, 27.01], [3.06, 18.07, 26.98], [0.77, 6.05, 38.2], [5.01, 6.05, 35.34], [0.04, 7.73, 32.55], [2.53, 6.29, 29.29], [0.75, 9.66, 38.2], [4.99, 9.66, 35.34], [5.9, 11.39, 32.52], [3.09, 9.1, 27.27], [3.94, 7.86, 38.2], [1.81, 7.86, 35.34], [3.17, 9.21, 32.05], [5.91, 8.7, 29.26], [0.73, 13.27, 38.2], [4.97, 13.27, 35.34], [5.96, 15.15, 31.93], [4.63, 12.27, 29.23], [3.92, 11.47, 38.2], [1.79, 11.47, 35.34], [2.85, 13.34, 32.51], [1.7, 11.17, 30.1], [0.71, 16.88, 38.2], [4.95, 16.89, 35.34], [5.72, 1.0, 32.5], [1.81, 14.74, 29.27], [3.9, 15.08, 38.2], [1.77, 15.08, 35.34], [2.96, 17.06, 31.67], [5.2, 15.08, 27.31], [0.79, 2.44, 38.2], [5.03, 2.44, 35.34], [6.25, 4.57, 30.92], [3.94, 2.7, 29.31], [3.98, 0.64, 38.2], [1.85, 0.64, 35.34], [2.34, 2.41, 32.21], [0.37, 0.12, 29.33], [3.96, 4.25, 38.2], [1.83, 4.25, 35.34], [3.29, 5.66, 32.54], [1.01, 3.05, 27.37]], "largest_force_eV_per_A": 0.066}, "notes_on_the_results": {"warnings": ["The Fermi level has reached r²SCAN's own conduction band, whose carriers hold it back, so the barriers are less sure. The edges are read just behind the relaxed atoms.", "The joined cell has rearranged, moving an atom of Pr in Pr by 3.9 Å, and another search could end elsewhere.", "In the joined cell, through much of the slab of Pr, some distances between neighbours have changed by about 0.6 Å beyond any strain, so it may no longer have the structure that is named."]}, "run_times": ["structure search with the learned potential PET-MAD and D3 (160 atoms): 277 s on 16 vCPUs (AMD EPYC).", "r²SCAN+rVV10 potentials and edges of a bulk crystal in our DFT code (20 atoms): 6 s on 16 vCPUs (AMD EPYC).", "HSE06 band edges of a bulk crystal in our DFT code (20 atoms): 10 s on 60 vCPUs (AMD EPYC).", "r²SCAN+rVV10 relaxation of a slab in our DFT code, 3 runs (120 to 160 atoms): 102 to 3,932 s each on 16 vCPUs (Intel Xeon).", "r²SCAN+rVV10 single point of a slab in our DFT code, 2 runs (120 to 160 atoms): 115 to 492 s each on 16 vCPUs (Intel Xeon).", "r²SCAN+rVV10 relaxation of a slab in our DFT code (40 atoms): 1,003 s on 16 vCPUs (Intel Xeon).", "r²SCAN+rVV10 single point of a slab in our DFT code (40 atoms): 134 s on 16 vCPUs (Intel Xeon)."]}